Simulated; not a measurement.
{"formula": "Ca3MgNb2O9", "space_group": "P2_1/c", "property": "orbital make-up of the electronic states", "method": {"name": "r²SCAN, with Löwdin's projections of the states", "program": "our DFT code", "known_error": "In our tests on 61 crystals, our DFT code and VASP agreed within 0.05 eV on a centre and 1 point on a share nine times in ten, but another choice of orbitals often changes a share by 10 to 60% of itself, and typically moves a centre by 0.1 eV, or by 0.3 for an early metal's d and 0.7 for a metal's p."}, "notes": ["Our DFT code projects the states on free atoms' orbitals, made orthogonal by Löwdin's method, and our own script averages over energy, so counts and shares are approximate.", "A shell's centre is the mean energy of the middle 80% of its filled states, over all its element's atoms, and its marks are the means around their 10% and 90% points. Its count includes its share of the bonds, so a formally empty shell has one too.", "What a shell has below the lowest energy that is counted, as in the 2s bands of N, O and F, is left out, so its count can be short.", "Energies are from the valence-band top, and states are counted down to −12 eV. A shell may have gaps between its marks, so its centre is a mean and needn't be a level. Weight in a distant band can pull a mark far out, and the centre too.", "The shares of the highest filled and the lowest empty state are means over any states that are degenerate with them. Those within 0.3 eV can differ, since a flatter band nearby can outweigh that state.", "The rest of the states lies in shells that aren't named, such as most elements' outer s, or in no orbital, as between the atoms. Most metals' empty p shells aren't projected on, so their neighbours' counts and shares take in part of that weight.", "The empty d shell of Ca is projected on for the shares, and not for the counts.", "The d shell of Ca is wide enough to take in part of the neighbours' states, so its weight in the filled states can be too high.", "The remaining notes are on the crystal's structure and ground state.", "In a wide-gap oxide of Ti, V, Nb, Ta, Mo or W, the gap in r²SCAN is typically 0 to 15% below the measured edge of absorption, by our tests."], "structure": {"cell": {"a": 9.597, "b": 5.446, "c": 16.579, "beta": 124.36}, "sites": [["Ca", "4e", 0.0501, 0.0143, 0.3994], ["Ca", "4e", 0.2845, 0.5068, 0.7699], ["Ca", "4e", 0.3809, 0.0163, 0.069], ["Mg", "2a", 0, 0, 0], ["Mg", "2d", 0.5, 0, 0.5], ["Nb", "4e", 0.1759, 0.504, 0.3401], ["Nb", "4e", 0.3265, 0.5096, 0.1592], ["O", "4e", 0.0451, 0.7035, 0.7496], ["O", "4e", 0.1063, 0.5948, 0.4242], ["O", "4e", 0.1586, 0.1932, 0.5537], ["O", "4e", 0.1869, 0.7037, 0.6185], ["O", "4e", 0.2298, 0.0884, 0.7393], ["O", "4e", 0.2808, 0.2073, 0.4126], ["O", "4e", 0.3778, 0.6962, 0.4104], ["O", "4e", 0.4344, 0.5973, 0.0952], ["O", "4e", 0.4849, 0.2082, 0.2197]], "relaxed_in": "r²SCAN", "starting_structure": "a guess, made by putting other elements into another crystal's structure, and relaxing or resizing it with learned potentials"}, "values": {"filled_shells": {"Nb 4d": {"electrons_per_atom": 2.6, "centre_eV": -3.16, "lower_mark_eV": -4.1, "upper_mark_eV": -1.8}, "O 2p": {"electrons_per_atom": 5.1, "centre_eV": -1.61, "lower_mark_eV": -3.7, "upper_mark_eV": -0.2}}, "shares_within_0.3_eV_of_the_valence_band_top_percent": {"O 2p": 95, "Ca 3d": 2, "the rest": 2}, "shares_within_0.3_eV_of_the_conduction_band_bottom_percent": {"Nb 4d": 72, "O 2p": 19, "Ca 3d": 4, "the rest": 5}, "shares_of_the_highest_filled_state_percent": {"O 2p": 96, "Ca 3d": 2, "the rest": 2}, "shares_of_the_lowest_empty_state_percent": {"Nb 4d": 73, "O 2p": 17, "Ca 3d": 4, "the rest": 6}}, "ground_state": {"method": "r²SCAN", "program": "our DFT code", "energy_above_hull_meV_per_atom": 0, "magnetic_order": "none"}, "run_times": {"this_property": ["Our DFT code, r²SCAN single point with density of states, 2 runs (60 atoms, 45 k-points, 240-point k-mesh for the density of states): 3.1 to 7.8 min each on 16 vCPUs.", "Of these, the runs added for the analysis of the shells (methods run: r²SCAN) used 50 vCPU-minutes.", "Of these, the runs added for the analysis of the band edges (methods run: r²SCAN) used 2.1 vCPU-hours.", "A calculation may also rest on runs that weren't added for it."]}}